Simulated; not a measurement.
{"title": "Ar dissolved in TaC, between its sites and at its vacancies", "series": ["Ar in conducting carbides, at vacancies", "Ar in conducting carbides, between the sites", "Light impurities in TaC, at C vacancies", "Light impurities in TaC, at Ta vacancies", "Light impurities in TaC, between the sites"], "method": "Plane-wave PAW DFT in VASP 6.6.1, in a neutral periodic cell of the ideal crystal, of fixed size, with no spin–orbit coupling. The supercells have no spin, though PBEsol tested the guest's main structures for a moment. The learned potentials PET-OMat-S 1.0 and PET-MAD-S 1.6 proposed structures and shaped the optimiser's steps, and give none of the values. r²SCAN relaxed them with quicker settings: a coarse 2×2×2 k-mesh, a smearing of 0.2 eV, a cutoff of 400 eV, and softer PAW datasets, some with fewer semicore shells. Those also gave the guest's force constants, by central differences with the host held still. Its final energies are single points at 500 eV, with the recommended or harder datasets, on a 5×5×5 mesh in the coarse mesh's density (Harris's energy), extrapolated from a smearing of 0.1 eV to none. For those each structure was given any symmetry that it had within 0.1 Å, and stretched to those datasets' lattice, which was relaxed at 800 eV. r²SCAN+rVV10, PBEsol and RPBE gave single points at those structures on the coarse mesh, stretched to each one's own lattice (for r²SCAN+rVV10 only to first order, by the pressure), and take r²SCAN's correction for the mesh and its force constants. Each relaxed its own gases and elements.", "search": "Each potential relaxed the guest from starts all over the crystal and within 2.8 Å of each vacancy, and shook the lowest forms. Forms with a neighbour of another element in the vacancy, and the guest at that neighbour's site, were also sought. r²SCAN screened the unlike low ones by single points, and relaxed the likeliest. A lower form can be missed, and the guest meets no other defect or guest. Twenty random cases were searched again, harder and from another seed but with the same potentials. They gave no lower interstitial, and one trap that was 0.04 eV lower. ", "definitions": "A solution energy is that of putting one guest atom in the crystal, in the lowest form found, and is positive where that costs energy. It's static unless it has the zero-point energies, of the guest and the gas alone. At a vacancy the guest may take the empty site or lie beside it, and the removed atom joins its own pure element (diamond; body-centred cubic Ta), so those energies are lower in a crystal that is poor in that element, and the sites are not for one equilibrium. A binding energy is that gained when an interstitial guest meets a vacancy that is already there. A solubility is the guests per host atom in equilibrium with 1 bar of each named gas, for an ideal gas and guests that don't meet. Above about −2 it only says how far the guest's activity must fall for the solution to be dilute, and any compound that the guest forms with the host would cap it. Values at a temperature count the guest's own harmonic vibrations and its equivalent places, but not the host's vibrations, expansion, melting or changes of phase, which can be worth a decade or two. A relaxation volume is the defect's swelling of the crystal at a fixed shape: the rise in the cell's pressure times its volume, over the bulk modulus for an even scaling of the perfect crystal. A free crystal's can differ much where the crystal is anisotropic or its atoms shift under pressure, and a small one even in sign. The strain energy is roughly what the even swelling would release, and hasn't been taken off.", "known_errors": "We found no sound measurement for this sort of guest and host, so these values are unchecked. In tests, a still finer mesh moved solution and binding energies by up to 0.07 eV (6%) in eight cases, harder datasets at 600 eV by up to 0.04 eV (1%) in six, and a self-consistent density moved five solution energies by up to 0.03 eV (1%). Seventeen metals' vacancies were within 3% of a second program's. The fine mesh's own correction can be 0.6 eV (20 to 60%), so the other methods, which borrow it, aren't wholly independent. The cell's size wasn't tested. Relaxation volumes come from the coarse mesh, and were up to 12% off for five interstitials, and probably about 20% for copper's vacancy, though one doubtful test gave 50%.", "doubts": ["Some of these results are doubtful; see the notes after them."], "host": {"name": "TaC", "structure": "rock salt", "space_group": "Fm-3m (225)", "r²SCAN lattice constants, Å": [4.467, 4.467, 4.467], "r²SCAN bulk modulus, under a uniform stretch with no relaxation, GPa": 339, "supercell": "128 sites, about 13 Å or more from their images", "formation energy, eV per atom": {"r²SCAN": -0.72, "r²SCAN+rVV10": -0.72, "PBEsol": -0.67, "RPBE": -0.64}, "r²SCAN mean Bader charges, e": {"Ta": 1.94, "C": -1.94}}, "forms": {"as an interstitial": {"solution energy, eV": {"from Ar gas": {"static": {"r²SCAN": 14.19, "r²SCAN+rVV10": 14.11, "PBEsol": 13.93, "RPBE": 14.39}, "with zero-point energies": {"r²SCAN": 14.24, "r²SCAN+rVV10": 14.16, "PBEsol": 13.98, "RPBE": 14.44}}}, "agreement": "r²SCAN, r²SCAN+rVV10, PBEsol and RPBE put the static solution energy from Ar gas from 13.93 to 14.39 eV, a spread of 3% of r²SCAN's value.", "log₁₀ of the solubility in this form": {"under Ar": {"100 °C": {"r²SCAN": -198.2, "r²SCAN+rVV10": -197.1, "PBEsol": -194.6, "RPBE": -200.7}, "400 °C": {"r²SCAN": -112.5, "r²SCAN+rVV10": -111.9, "PBEsol": -110.5, "RPBE": -113.9}, "800 °C": {"r²SCAN": -72.8, "r²SCAN+rVV10": -72.4, "PBEsol": -71.5, "RPBE": -73.6}}}, "r²SCAN's lowest form": {"form": "The guest is on a site of C, 0.24 Å from its centre. An atom of C (2.4 Å from the guest) lies off the sites, or shares one.", "guest's nearest atoms' distances, Å": {"C": [2.38, 2.89, 3.03, 3.03, 3.03, 3.03], "Ta": [2.45, 2.45, 2.56, 2.56, 2.74, 2.74]}, "guest's Bader charge, e": -0.25, "guest's Bader volume, Å³": 13.4, "quanta of the guest's vibrations, meV": [28, 30, 42], "relaxation volume, Å³": 24.5, "strain energy of the fixed cell, eV": 0.45, "atoms around the guest (x y z from it, Å)": "C 0.00 -1.68 -1.68; Ta 0.00 -0.19 2.44; Ta 0.00 2.44 -0.19; Ta -2.55 -0.19 -0.19; Ta 2.55 -0.19 -0.19; Ta 0.00 -2.74 0.03; Ta 0.00 0.03 -2.74; C 0.00 2.04 2.04; C 2.22 -0.17 2.06; C -2.22 2.06 -0.17; C 2.22 2.06 -0.17; C -2.22 -0.17 2.06; C 0.00 2.12 -2.41; C 0.00 -2.41 2.12; C 2.24 -2.40 -0.13; C -2.24 -0.13 -2.40; C 2.24 -0.13 -2.40; C -2.24 -2.40 -0.13"}, "other low forms": [{"static energy over that form, eV": {"r²SCAN": 0.1, "r²SCAN+rVV10": 0.08, "PBEsol": -0.14, "RPBE": 0.03}, "in r²SCAN": {"form": "The guest is on a site of C, 0.4 Å from its centre. An atom of C (2.4 Å from the guest) lies off the sites, or shares one.", "guest's nearest atoms' distances, Å": {"Ta": [2.39, 2.39, 2.44, 2.67, 2.8, 2.8], "C": [2.43, 2.78, 2.86, 2.86, 3.07, 3.07]}, "guest's Bader charge, e": -0.28, "guest's Bader volume, Å³": 13.2, "quanta of the guest's vibrations, meV": [36, 38, 44], "relaxation volume, Å³": 22.9, "strain energy of the fixed cell, eV": 0.39, "atoms around the guest (x y z from it, Å)": "Ta 0.20 -0.30 2.36; Ta 0.20 2.36 -0.30; C 0.88 -1.60 -1.60; Ta -2.40 -0.29 -0.29; Ta 2.61 -0.40 -0.40; C 0.16 1.96 1.96; Ta 0.10 -2.79 -0.11; Ta 0.10 -0.11 -2.79; C -2.05 1.97 -0.26; C -2.05 -0.26 1.97; C 2.37 -0.27 1.94; C 2.37 1.94 -0.27; C 0.16 2.02 -2.51; C 0.16 -2.51 2.02; C -2.05 -0.25 -2.49; C -2.05 -2.49 -0.25; Ta -2.03 1.95 1.95"}}]}, "at the C vacancy": {"lone vacancy's formation energy, eV": {"r²SCAN": 0.55, "r²SCAN+rVV10": 0.61, "PBEsol": 0.39, "RPBE": 0.38}, "solution energy, with the making of the vacancy, eV": {"from Ar gas": {"static": {"r²SCAN": 9.77, "r²SCAN+rVV10": 9.66, "PBEsol": 9.47, "RPBE": 10.09}, "with zero-point energies": {"r²SCAN": 9.82, "r²SCAN+rVV10": 9.71, "PBEsol": 9.51, "RPBE": 10.14}}}, "binding energy, eV": {"static": {"r²SCAN": 4.96, "r²SCAN+rVV10": 5.06, "PBEsol": 4.85, "RPBE": 4.67}, "with zero-point energies": {"r²SCAN": 4.97, "r²SCAN+rVV10": 5.07, "PBEsol": 4.87, "RPBE": 4.68}}, "agreement": "r²SCAN, r²SCAN+rVV10, PBEsol and RPBE put the static binding energy from 4.67 to 5.06 eV, a spread of 8% of r²SCAN's value.", "log₁₀ of the vacancies per host atom that would trap half of the guests": {"100 °C": {"r²SCAN": -66.4, "r²SCAN+rVV10": -67.7, "PBEsol": -64.8, "RPBE": -62.3}, "400 °C": {"r²SCAN": -36.4, "r²SCAN+rVV10": -37.2, "PBEsol": -35.6, "RPBE": -34.1}, "800 °C": {"r²SCAN": -22.5, "r²SCAN+rVV10": -23.0, "PBEsol": -22.0, "RPBE": -21.0}}, "in r²SCAN": {"form": "The guest is on a site of C, 0.0 Å from its centre.", "guest's nearest atoms' distances, Å": {"Ta": [2.56, 2.56, 2.56, 2.56, 2.56, 2.56], "C": [3.14, 3.14, 3.14, 3.14, 3.14, 3.14, 3.14, 3.14, 3.14, 3.14, 3.14, 3.14]}, "guest's Bader charge, e": -0.28, "guest's Bader volume, Å³": 14.0, "quanta of the guest's vibrations, meV": [30, 30, 30], "relaxation volume, Å³": 14.6, "strain energy of the fixed cell, eV": 0.16, "atoms around the guest (x y z from it, Å)": "Ta -2.56 0.00 0.00; Ta 0.00 -2.56 0.00; Ta 0.00 0.00 2.56; Ta 0.00 0.00 -2.56; Ta 0.00 2.56 0.00; Ta 2.56 0.00 0.00; C 0.00 2.22 2.22; C 0.00 -2.22 -2.22; C 2.22 0.00 2.22; C 2.22 -2.22 0.00; C -2.22 0.00 -2.22; C -2.22 2.22 0.00; C 2.22 2.22 0.00; C 2.22 0.00 -2.22; C 0.00 2.22 -2.22; C -2.22 -2.22 0.00; C -2.22 0.00 2.22; C 0.00 -2.22 2.22"}}, "at the Ta vacancy": {"lone vacancy's formation energy, eV": {"r²SCAN": 3.35, "r²SCAN+rVV10": 3.57, "PBEsol": 4.13, "RPBE": 3.33}, "solution energy, with the making of the vacancy, eV": {"from Ar gas": {"static": {"r²SCAN": 11.53, "r²SCAN+rVV10": 11.45, "PBEsol": 11.7, "RPBE": 11.67}, "with zero-point energies": {"r²SCAN": 11.59, "r²SCAN+rVV10": 11.51, "PBEsol": 11.76, "RPBE": 11.73}}}, "binding energy, eV": {"static": {"r²SCAN": 6.01, "r²SCAN+rVV10": 6.23, "PBEsol": 6.35, "RPBE": 6.05}, "with zero-point energies": {"r²SCAN": 6.0, "r²SCAN+rVV10": 6.22, "PBEsol": 6.35, "RPBE": 6.04}}, "agreement": "r²SCAN, r²SCAN+rVV10, PBEsol and RPBE put the static binding energy from 6.01 to 6.35 eV, a spread of 6% of r²SCAN's value.", "log₁₀ of the vacancies per host atom that would trap half of the guests": {"100 °C": {"r²SCAN": -80.2, "r²SCAN+rVV10": -83.1, "PBEsol": -84.7, "RPBE": -80.5}, "400 °C": {"r²SCAN": -43.9, "r²SCAN+rVV10": -45.5, "PBEsol": -46.4, "RPBE": -44.0}, "800 °C": {"r²SCAN": -27.1, "r²SCAN+rVV10": -28.1, "PBEsol": -28.7, "RPBE": -27.1}}, "in r²SCAN": {"form": "The guest is on a site of Ta, 0.0 Å from its centre.", "guest's nearest atoms' distances, Å": {"C": [2.44, 2.44, 2.44, 2.44, 2.44, 2.44], "Ta": [3.15, 3.15, 3.15, 3.15, 3.15, 3.15, 3.15, 3.15, 3.15, 3.15, 3.15, 3.15]}, "guest's Bader charge, e": -0.18, "guest's Bader volume, Å³": 13.3, "quanta of the guest's vibrations, meV": [39, 39, 39], "relaxation volume, Å³": 8.8, "strain energy of the fixed cell, eV": 0.06, "atoms around the guest (x y z from it, Å)": "C 2.44 0.00 0.00; C 0.00 2.44 0.00; C 0.00 0.00 -2.44; C 0.00 0.00 2.44; C 0.00 -2.44 0.00; C -2.44 0.00 0.00; Ta 0.00 2.22 2.22; Ta 0.00 -2.22 -2.22; Ta 2.22 0.00 2.22; Ta 2.22 -2.22 0.00; Ta -2.22 0.00 -2.22; Ta -2.22 2.22 0.00; Ta 2.22 2.22 0.00; Ta 2.22 0.00 -2.22; Ta 0.00 2.22 -2.22; Ta -2.22 -2.22 0.00; Ta -2.22 0.00 2.22; Ta 0.00 -2.22 2.22"}}}, "notes_on_the_results": {"doubts": ["The fixed cell holds 0.45 eV of strain with the lowest interstitial, and in a larger one its energy would probably be lower by half of that or more."]}, "run_times": ["a perfect crystal, relaxed in r²SCAN in VASP, 4 runs (1 to 2 atoms): 60 to 200 s each on 32 vCPUs (AMD EPYC).", "a perfect crystal, relaxed in PBEsol in VASP, 3 runs (1 to 2 atoms): 45 to 65 s each on 32 vCPUs (AMD EPYC, Intel Xeon).", "a perfect crystal, relaxed in RPBE in VASP, 3 runs (1 to 2 atoms): 35 to 79 s each on 32 vCPUs (AMD EPYC, Intel Xeon).", "a perfect crystal, relaxed in r²SCAN+rVV10 in VASP, 3 runs (1 to 2 atoms): 43 to 73 s each on 32 vCPUs (AMD EPYC).", "a reference gas, relaxed in r²SCAN in VASP, with its vibrations (1 atoms): 55 s on 16 vCPUs (AMD EPYC).", "a reference gas, relaxed in PBEsol in VASP, with its vibrations (1 atoms): 25 s on 16 vCPUs (Intel Xeon).", "a reference gas, relaxed in RPBE in VASP, with its vibrations (1 atoms): 31 s on 16 vCPUs (AMD EPYC).", "a reference gas, relaxed in r²SCAN+rVV10 in VASP, with its vibrations (1 atoms): 80 s on 16 vCPUs (Intel Xeon).", "single points in r²SCAN and r²SCAN+rVV10 in VASP, with Bader charges by critic2, and r²SCAN's levels on the fine mesh, 8 runs (127 to 129 atoms): 2,503 to 6,491 s each on 32 vCPUs (AMD EPYC, Intel Xeon).", "a PBEsol single point in VASP, on the coarse mesh, 8 runs (127 to 129 atoms): 860 to 1,273 s each on 16 vCPUs (AMD EPYC, Intel Xeon).", "a RPBE single point in VASP, on the coarse mesh, 8 runs (127 to 129 atoms): 878 to 1,470 s each on 16 vCPUs (AMD EPYC, Intel Xeon).", "a search for forms and paths with the learned potential PET-OMat-S 1.0, which only proposes structures (129 atoms): 2,120 s on 8 vCPUs (AMD EPYC).", "a search for forms and paths with the learned potential PET-MAD-S 1.6, which only proposes structures (129 atoms): 3,232 s on 8 vCPUs (Intel Xeon).", "the choice of the next runs, with any further paths from the learned potential PET-OMat-S 1.0, 7 runs: 2 to 5 s each on 4 vCPUs (AMD EPYC, Intel Xeon).", "a r²SCAN single point in VASP, to screen a proposed structure, 21 runs (127 to 129 atoms): 557 to 1,254 s each on 16 vCPUs (AMD EPYC, Intel Xeon).", "a r²SCAN relaxation in VASP, with the guest's force constants, 5 runs (128 to 129 atoms): 2,396 to 3,326 s each on 32 vCPUs (AMD EPYC).", "a r²SCAN search for a saddle in VASP, with the guest's force constants and a descent to its ends, 3 runs (129 atoms): 4,262 to 9,632 s each on 32 vCPUs (AMD EPYC).", "a r²SCAN search for a saddle in VASP, from an elastic band, with the guest's force constants and a descent to its ends (129 atoms): 41,339 s on 32 vCPUs (AMD EPYC).", "PBEsol single points in VASP, with and without spin, 4 runs (128 to 129 atoms): 1,669 to 2,389 s each on 16 vCPUs (AMD EPYC, Intel Xeon).", "a search for single sites' forms with the learned potential PET-MAD-S 1.6, which only proposes structures, 2 runs (127 atoms): 612 to 637 s each on 4 vCPUs (AMD EPYC).", "a search for single sites' forms with the learned potential PET-OMat-S 1.0, which only proposes structures, 2 runs (127 atoms): 419 to 481 s each on 4 vCPUs (AMD EPYC).", "a r²SCAN relaxation in VASP, 2 runs (127 atoms): 1,530 to 2,041 s each on 32 vCPUs (AMD EPYC, Intel Xeon).", "a search for the guest's forms at a vacancy with the learned potential PET-OMat-S 1.0, which only proposes structures, 4 runs (128 atoms): 116 to 170 s each on 8 vCPUs (AMD EPYC, Intel Xeon).", "a search for the guest's forms at a vacancy with the learned potential PET-MAD-S 1.6, which only proposes structures, 2 runs (128 atoms): 173 to 175 s each on 8 vCPUs (AMD EPYC, Intel Xeon)."]}